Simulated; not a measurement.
{"formula": "Ba3GdTiS6", "space_group": "R-3c", "property": "magnetic ground state among collinear orders", "method": {"name": "r²SCAN+rVV10", "program": "dft", "known_error": "On compounds whose moments are Gd's in our tests, it told rightly whether a magnet has a net moment or is an antiferromagnet in 74 of 88, and gave a net moment to 14 of the 68 antiferromagnets. Its competing phases and elements may have used any of our builds. Put on one zero, their energies agreed within 0.13 meV per atom in nine of ten, but about one magnetic run in fifty ended in another state."}, "notes": ["The moments are spins alone, and a site's is that within a sphere whose radius is about 0.4 of its atom's shortest bond.", "Without a U, the gap in r²SCAN+rVV10 of a compound with moments on an open d shell can be several times too narrow."], "caution": "Some of these results are doubtful; see the notes after them.", "structure": {"cell": {"a": 12.049, "c": 13.559}, "sites": [["Ba", "18e", 0.3747, 0, 0.25], ["Gd", "6a", 0, 0, 0.25], ["Ti", "6b", 0, 0, 0], ["S", "36f", 0.0248, 0.1787, 0.3889]], "relaxed_in": "r²SCAN+rVV10", "starting_structure": "a guess, made by putting other elements into another crystal's structure, and relaxing or resizing it with learned potentials"}, "values": {"magnetic_order": "antiferromagnetic", "kind_of_order_is_decided_in_this_method": false, "net_moment_μB_per_formula_unit": 0.0, "site_moments_μB": {"Gd": [6.97, -6.97], "Ti": [0.67, -0.67]}, "list_of_orders": [{"order": "spins opposed in all of the Ti–Ti pairs at 6.79 Å, 1/3 at 7.31 Å, all of the Gd–Gd pairs at 6.79 Å and half of the Gd–Ti pairs at 3.40 Å", "energy_meV_per_magnetic_atom": -18.3}, {"order": "the ground state's order (spins opposed in all of the Ti–Ti pairs at 6.79 Å, all at 7.31 Å, all of the Gd–Gd pairs at 6.79 Å and half of the Gd–Ti pairs at 3.40 Å)", "energy_meV_per_magnetic_atom": -18.2}, {"order": "spins opposed in all of the Ti–Ti pairs at 6.79 Å, 1/3 at 7.31 Å, none of the Gd–Gd pairs at 6.79 Å and half of the Gd–Ti pairs at 3.40 Å", "energy_meV_per_magnetic_atom": -17.9}, {"order": "Gd opposed to Ti (spins opposed in none of the Ti–Ti pairs at 6.79 Å, none at 7.31 Å, none of the Gd–Gd pairs at 6.79 Å and all of the Gd–Ti pairs at 3.40 Å)", "energy_meV_per_magnetic_atom": -6.0}, {"order": "parallel spins", "energy_meV_per_magnetic_atom": 0}]}, "ground_state": {"method": "r²SCAN+rVV10", "program": "dft", "energy_above_hull_meV_per_atom": 0}, "notes_on_the_results": {"notes": ["By their coarse meshes of k-points, the list's energies can be several meV off.", "The magnetic order is undecided, since the lowest states are too close to rank with confidence. One of them has a net moment of 7.0 μB per formula unit, and the values are for another. Ti spins are opposed in all of the Ti–Ti pairs at 6.78 Å and in all at 7.31 Å. Gd spins are opposed in all of the Gd–Gd pairs at 6.78 Å and in all at 7.31 Å. The spins form (101) layers 2.1 Å apart, two up and two down.", "This is the lowest state found from nine collinear starts. The list's distances and energies, per Gd or Ti atom, are from rougher runs with fewer k-points, on the structure relaxed from parallel spins. With the two compared states relaxed and with the full k-points, this state lies 18.5 meV per Gd or Ti atom below parallel spins. The order that is lowest in the list has no final run to set against this one, so the pattern of the opposed spins is in doubt. The list leaves out further states, from −17.9 up. In the list, the state at 0 is a metal."]}}